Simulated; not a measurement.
{"material": "Pm-3m ZrIr₃(110) on R3m BaTiO₃(11-20)", "family": "metals on semiconductors and insulators", "design": {"substrate": "BaTiO3 R3m", "film": "ZrIr3", "fit": 1}, "method": "One abrupt interface between two stoichiometric slabs in vacuum, at 0 K, with the film strained to the substrate. Indices are on the axes of each space group's standard setting. Each crystal was relaxed beforehand in r²SCAN+rVV10 in VASP. The learned potential PET-MAD ranked its faces and endings, and with D3 chose the arrangement, and but for magnetic metals and some other magnets set the film's thinning and inner displacements and each slab's far face, which DFT holds as they are. r²SCAN+rVV10 in our DFT code (PAW, 480 eV, dipole correction) relaxed up to 6 Å on each side of the interface, and the same atoms of each slab alone, for up to three pairs of endings. The values are those of the pair with the highest work of separation less the cost of its two cuts, which is the potential's less what the bare slabs gain in DFT. Band edges are those of the unstrained bulk crystals in HSE06, plus any spin–orbit shift from r²SCAN in VASP, lined up by the atoms' potentials in each slab's middle, and followed to the interface along any field there.", "check_against_measurements": {"summary": "The barriers were compared with published measurements on 249 pairs, whatever face was measured and with a pair's two barriers related by its measured gap, and were 0.45 eV off for electrons and 0.53 for holes (root mean square), with the largest misses on wide gaps. Their differences between two substrates under one metal beat predicting none, though for electrons only narrowly without the gaps of over 5 eV, but those between two metals on one substrate didn't: they were 0.44 eV off against 0.38, though 70% of those measured at 0.2 eV or more had the right sign. The works were compared with those of 62 pairs, mostly from liquid drops on ceramics or glass and then raised by 28% (the median by which the solid metals' calculated surface energies exceed their liquids' measured surface tensions), and were 0.76 J/m² too high on average, most of all on nitrides, SiC and diamond, and their differences were worse than predicting none (1.04 against 0.54 J/m²). The dipole is unchecked. Where two metals' barriers were calculated to differ by 0.65 eV or more, the measured difference was typically a third of that, so a ranking of metals is the calculation's, and may not hold in real contacts. The 25 electron barriers that were calculated at 0.6 eV or less, with 1.5 eV or more for holes, were 0.5 eV too low on average. About a fifth of the library was added after this comparison: most of its magnets, ordered alloys and semimetals, every crystal of over 24 atoms, and those with Pr, Nd or a noble gas. Eleven electron barriers with those metals, seven of them Cr's, were then 0.77 eV off, or 0.43 without Cr on BN, which was 2.2 eV too low. Three more were stopped unfinished.", "properties": {"electron barrier": {"bar": "missed, with an error in a change of substrate of 0.63 eV, against a bar of 0.40 and 1.31 for predicting no change", "least_change_taken_as_resolved": "0.65 eV"}, "hole barrier": {"bar": "missed, with an error in a change of substrate of 0.80 eV, against a bar of 0.40 and 1.71 for predicting no change", "least_change_taken_as_resolved": "0.8 eV"}}, "failed": {"a barrier's change between two metals on one substrate": "an error of 0.44 eV, against a bar of 0.40 and 0.38 for predicting no change", "work of separation": "an error in a change of 1.04 J/m², against a bar of 0.45 and 0.54 for predicting no change"}}, "known_limit": "Against measurements of liquid metals on crystals with a gap, this method's works of separation did worse than predicting no change. They are those of ideal, clean faces, and can be many times the measured ones, above all on diamond, SiC and nitrides.", "warnings": ["Nothing tests how far the two crystals would react in time, or whether this interface could be grown. Other faces, endings or oxygen contents can give very different values."], "caution": "Some of these results are doubtful; see the notes after them.", "substrate": {"formula": "BaTiO3", "space_group": "R3m", "lattice_lengths_A": [5.654, 5.654, 6.944], "face": "(11-20)", "cells_in_the_ending": 1, "outer_planes_before_relaxing": "O, BaTiO at 1.4 Å, O₂ at 2.8 Å (the cut goes through a plane of O₂, and leaves it partly filled, with O)", "on_the_relaxed_bare_face": "each element's outermost atom lies at a depth of 0.0 Å for O, 1.0 Å for Ba and 1.2 Å for Ti", "hse06_gap_eV": 3.67, "r2scan_rvv10_gap_without_spin_orbit_coupling_eV": 2.6, "spin_orbit_coupling_included": true, "bare_ionisation_energy_eV": 7.01, "bare_electron_affinity_eV": 3.34}, "film": {"formula": "ZrIr3", "space_group": "Pm-3m", "lattice_lengths_A": [3.943, 3.943, 3.943], "face": "(110)", "cells_in_the_ending": 1, "outer_planes_before_relaxing": "ZrIr, Ir₂ at 1.4 Å, ZrIr at 2.8 Å", "on_the_relaxed_bare_face": "each element's outermost atom lies at a depth of 0.0 Å for Zr and 0.1 Å for Ir", "note": "The lattice lengths are the unstrained crystal's, and the bare levels the strained film's.", "bare_work_function_eV": 3.96}, "fit": "1 cell of ZrIr₃(110) on 1 of BaTiO₃(11-20), with [001] along [1-10-1], in 22.7 Å² and 55 atoms; the film is strained by +1.7% and +1.4% in the plane and −0.5% along its normal", "values": {"electron_barrier_eV": 0.2, "hole_barrier_eV": 3.46, "work_of_separation_J_per_m2": 1.95, "shortest_distance_across_A": 2.03, "interface_dipole_eV": 0.41}, "standard_errors": {"electron_barrier_eV": 0.2, "hole_barrier_eV": 0.2, "interface_dipole_eV": 0.2}, "definitions": {"electron_barrier_eV": "The substrate's conduction edge less the Fermi level.", "hole_barrier_eV": "The Fermi level less the substrate's valence edge.", "work_of_separation_J_per_m2": "The energy to part the interface into two relaxed slabs, with the film still strained.", "shortest_distance_across_A": "The shortest distance between an atom of the substrate and one of the film.", "interface_dipole_eV": "How far joining raises the film's levels against the substrate's, from where a common vacuum level puts them.", "standard_errors": "Rough allowances for tied endings, a field in a slab, charge in r²SCAN's bands or a semimetal's gap on the k-mesh. They aren't statistical, and leave out the method's own error."}, "search": ["the learned potential PET-MAD, with D3's dispersion, relaxed 32 placings of 2 pairs of endings, and has a work of separation of 2.27 J/m² for this one", "BaTiO₃ ends, before relaxing and in one cell of its face, in O, BaTiO at 1.4 Å, O₂ at 2.8 Å (the cut goes through a plane of O₂, and leaves it partly filled, with O)", "ZrIr₃ ends, before relaxing and in one cell of its face, in ZrIr, Ir₂ at 1.4 Å, ZrIr at 2.8 Å"], "other_endings": ["in the same DFT with ZrIr₃ ending in Ir₂, ZrIr at 1.4 Å, Ir₂ at 2.8 Å, which ranks 0.20 J/m² behind: electron barrier 0.24 eV, hole barrier 3.43 eV, dipole +1.15 eV and work of separation 1.73 J/m², with a bare work function of 4.73 eV for ZrIr₃ and Ir–O nearest across (its joined cell's furthest atom, of Ti, moved 0.18 Å; less sure, for charge in r²SCAN's own bands)"], "bonding": "shortest distance across 2.03 Å (Zr–O, the film's atom first); contacts within 1.17 times their covalent radii and 0.7 Å of both atoms' shortest: Zr–O 4.4 per nm² at 2.03 Å, Ir–Ba 8.8 per nm² at 3.76–3.79 Å", "structure": {"cell_A": [[4.002, 0.0, 0.0], [0.015, 5.664, 0.0], [0.0, 0.0, 48.0]], "symbols": "O Ba Ti O O O Ba Ti O O O Ba Ti O O O Ba Ti O O O Ba Ti O O O Ba Ti O O O Ba Ti O O Ir Ir Zr Ir Ir Ir Zr Ir Ir Ir Zr Ir Ir Ir Zr Ir Ir Ir Zr Ir", "substrate_atoms": 35, "positions_from_the_learned_potential_A": [[1.98, 4.23, 7.21], [4.0, 5.64, 8.24], [2.0, 3.03, 8.47], [3.96, 2.67, 8.39], [1.97, 4.16, 9.88], [1.96, 1.24, 9.73], [4.01, 2.82, 11.24], [2.06, 0.08, 11.18], [3.94, 5.61, 11.19], [1.96, 1.34, 12.61], [1.97, 4.17, 12.64], [4.01, 5.66, 14.04], [2.05, 2.89, 14.04], [3.94, 2.77, 14.04], [1.97, 4.17, 15.43], [1.96, 1.34, 15.47], [4.01, 2.83, 16.86], [2.04, 0.05, 16.86], [3.95, 5.6, 16.86], [1.96, 1.34, 18.26], [1.97, 4.17, 18.29], [4.01, 5.66, 19.69], [2.05, 2.89, 19.69], [3.94, 2.77, 19.69], [1.97, 4.17, 21.1], [1.97, 1.33, 21.2], [0.01, 2.78, 22.46], [2.07, 0.01, 22.54], [3.92, 5.58, 22.57], [1.92, 1.19, 24.08], [1.96, 4.08, 23.87], [3.99, 5.61, 25.68], [2.08, 2.84, 25.15], [3.91, 2.65, 25.27], [1.93, 4.05, 26.57], [3.97, 5.25, 40.79], [3.96, 2.35, 40.79], [1.96, 3.8, 39.6], [1.96, 0.97, 39.6], [3.96, 2.4, 38.17], [3.96, 5.19, 38.17], [1.95, 0.97, 36.8], [1.96, 3.8, 36.79], [3.96, 5.21, 35.41], [3.96, 2.38, 35.42], [1.96, 3.8, 34.03], [1.95, 0.96, 34.03], [3.96, 2.38, 32.63], [3.96, 5.2, 32.63], [1.95, 0.95, 31.3], [1.96, 3.79, 31.28], [3.96, 5.21, 29.8], [3.96, 2.36, 29.86], [1.96, 3.74, 28.55], [1.95, 0.97, 28.62]], "relaxed_positions_A": [[1.98, 4.23, 7.21], [4.0, 5.64, 8.24], [2.0, 3.03, 8.47], [3.96, 2.67, 8.39], [1.97, 4.16, 9.88], [1.96, 1.24, 9.73], [4.01, 2.82, 11.24], [2.06, 0.08, 11.18], [3.94, 5.61, 11.19], [1.96, 1.34, 12.61], [1.97, 4.17, 12.64], [4.01, 5.66, 14.04], [2.05, 2.89, 14.04], [3.94, 2.77, 14.04], [1.97, 4.17, 15.43], [1.96, 1.34, 15.47], [4.01, 2.83, 16.86], [2.04, 0.05, 16.86], [3.95, 5.6, 16.86], [1.96, 1.34, 18.26], [1.97, 4.17, 18.29], [4.01, 5.66, 19.69], [2.05, 2.89, 19.69], [3.94, 2.77, 19.69], [1.97, 4.18, 21.08], [1.96, 1.35, 21.18], [0.01, 2.79, 22.47], [2.07, 0.02, 22.53], [3.93, 5.59, 22.55], [1.93, 1.2, 24.06], [1.96, 4.1, 23.85], [3.99, 5.62, 25.64], [2.07, 2.86, 25.15], [3.91, 2.67, 25.24], [1.93, 4.07, 26.56], [3.96, 5.24, 40.81], [3.96, 2.34, 40.81], [1.96, 3.79, 39.62], [1.95, 0.96, 39.62], [3.95, 2.39, 38.19], [3.96, 5.19, 38.19], [1.95, 0.96, 36.82], [1.96, 3.79, 36.81], [3.96, 5.21, 35.43], [3.95, 2.37, 35.44], [1.95, 3.79, 34.05], [1.95, 0.96, 34.05], [3.95, 2.37, 32.66], [3.96, 5.2, 32.65], [1.95, 0.96, 31.35], [1.96, 3.79, 31.28], [3.96, 5.23, 29.84], [3.95, 2.33, 29.87], [1.95, 3.73, 28.56], [1.95, 0.95, 28.68]], "largest_force_eV_per_A": 0.037}, "notes_on_the_results": {"warnings": ["BaTiO₃'s bare levels, and so the dipole, are those of its partly filled plane, and may be far from a real surface's. So may the line-up, where the crystals hardly bond.", "The Fermi level has reached r²SCAN's own conduction band, whose carriers hold it back, so the barriers are less sure. The edges are read just behind the relaxed atoms."]}, "run_times": ["structure search with the learned potential PET-MAD and D3 (55 atoms): 146 s on 16 vCPUs (AMD EPYC).", "r²SCAN+rVV10 potentials and edges of a bulk crystal in our DFT code (5 atoms): 8 s on 16 vCPUs (Intel Xeon).", "HSE06 band edges of a bulk crystal in our DFT code (5 atoms): 6 s on 16 vCPUs (AMD EPYC).", "r²SCAN+rVV10 relaxation of a slab in our DFT code, 5 runs (20 to 55 atoms): 19 to 159 s each on 16 vCPUs (AMD EPYC, Intel Xeon).", "r²SCAN+rVV10 single point of a slab in our DFT code, 5 runs (20 to 55 atoms): 30 to 191 s each on 16 vCPUs (Intel Xeon)."]}